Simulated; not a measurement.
{"formula": "Sr3Sc2MoO9", "space_group": "C2/m", "property": "effective masses", "method": {"name": "r²SCAN without spin–orbit coupling or phonons, as the bare bands' conductivity masses, averaged over each edge's carriers at 300 K", "program": "The DFT code and BoltzTraP2 26.3.1", "known_error": "We have no test on bands as narrow as its holes', whose masses depend strongly on the functional, and whose real carriers often hop as small polarons, while in our tests the electrons' masses of 12 semiconductors were 8% off HSE06's."}, "notes": ["A carrier's mass is the harmonic mean over directions.", "The distance to the next band is the least at one k-point, among the states within 0.1 eV of the edge.", "Coordinates of k are in the reciprocal axes of the conventional cell.", "The remaining notes are on the crystal's structure and ground state.", "The gap in r²SCAN is typically 20 to 30% too narrow, by our tests."], "values": {"electron_mass_mₑ": 2.1, "electron_masses_by_direction_mₑ": {"at 9° from c": 1.4, "along b": 2.2, "at 9° from the normal to the bc plane": 4.5}, "electron_density_of_states_mass_mₑ": 5.8, "effective_density_of_conduction_states_at_300_K_per_cm3": 3.5e+20, "conduction_bottom_at": "near k = (1, 0.25, 0)", "distance_to_the_next_conduction_band_eV": 0.0, "hole_mass_mₑ": 3.6, "hole_masses_by_direction_mₑ": {"along c": 1.3, "along b": 14, "normal to the bc plane": 39}, "hole_density_of_states_mass_mₑ": 8.4, "effective_density_of_valence_states_at_300_K_per_cm3": 6.1e+20, "valence_top_at": "zone-boundary point k = (1, 0, 0)", "distance_to_the_next_valence_band_eV": 0.0}, "structure": {"cell": {"a": 17.886, "b": 8.141, "c": 5.652, "beta": 108.36}, "sites": [["Sr", "4g", 0, 0.2378, 0], ["Sr", "8j", 0.1607, 0.243, 0.6675], ["Sc", "2c", 0, 0, 0.5], ["Sc", "2d", 0, 0.5, 0.5], ["Sc", "4i", 0.1664, 0, 0.1705], ["Mo", "4i", 0.3331, 0, 0.829], ["O", "4h", 0, 0.2542, 0.5], ["O", "4i", 0.0721, 0, 0.8703], ["O", "4i", 0.1033, 0, 0.4004], ["O", "4i", 0.2409, 0, 0.9312], ["O", "4i", 0.2743, 0, 0.484], ["O", "4i", 0.3978, 0, 0.1746], ["O", "4i", 0.4278, 0, 0.7395], ["O", "8j", 0.1705, 0.2631, 0.1709]], "relaxed_in": "r²SCAN", "starting_structure": "a guess, made by putting other elements into another crystal's structure, and relaxing or resizing it with learned potentials"}, "ground_state": {"method": "r²SCAN", "program": "dft", "energy_above_hull_meV_per_atom": 0, "magnetic_order": "none"}, "notes_on_the_results": {"notes": ["The conduction band comes within 0.02 eV of its bottom at the zone-boundary point k = (1, 0, 0) too."]}, "run_times": {"this_property": ["r²SCAN single point with band energies, 6 runs (30 atoms, 24 k-points): from 11 s (bands at 50 k-points) to 74 s (bands at 320 k-points) on 16 vCPUs (AMD EPYC), summing to 4.4 min.", "r²SCAN single point with band energies (30 atoms, 24 k-points, bands at 2 k-points): 20 s on 4 vCPUs (AMD EPYC).", "BoltzTraP2, band interpolation and Boltzmann transport (30 atoms, 12 bands, 610 irreducible k-points): 30 s on 4 vCPUs (AMD EPYC).", "Together these used 73 vCPU-minutes."]}}